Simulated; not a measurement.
{"material": "I4/mmm Ca₄Bi₂O(001) on F-43m AlP(100)", "family": "junctions of semiconductors and insulators", "design": {"substrate": "AlP", "film": "Ca4Bi2O", "fit": 1}, "method": "One abrupt interface between two stoichiometric slabs in vacuum, at 0 K, with the film strained to the substrate. Indices are on the axes of each space group's standard setting. Each crystal was relaxed beforehand in r²SCAN+rVV10 in VASP. The learned potential PET-MAD ranked its faces and endings, and with D3 chose the arrangement, and but for magnetic metals and some other magnets set the film's thinning and inner displacements and each slab's far face, which DFT holds as they are. r²SCAN+rVV10 in our DFT code (PAW, 480 eV, dipole correction) relaxed up to 6 Å on each side of the interface, and the same atoms of each slab alone, for up to three pairs of endings. The values are those of the pair with the highest work of separation less the cost of its two cuts, which is the potential's less what the bare slabs gain in DFT. Band edges are those of the unstrained bulk crystals in HSE06, plus any spin–orbit shift from r²SCAN in VASP, lined up by the atoms' potentials in each slab's middle, and followed to the interface along any field there.", "check_against_measurements": {"summary": "The valence offsets were compared with published measurements on 103 pairs, whatever face was measured, and the conduction offsets on 40, many of them derived from measured gaps. They were 0.91 and 0.93 eV off (root mean square). Half of the valence offsets were within 0.38 eV, but 19 missed by over 1 eV, and the worst by 3.9 eV. Sorted afterwards, those with a face that is said to be made neutral by a partly filled plane, or with a warning of a field, did no better than predicting no change, and those with a gap of over 6 eV were about 1.2 eV off. The work and the dipole are unchecked. About a fifth of the library was added after this comparison: most of its magnets, ordered alloys and semimetals, every crystal of over 24 atoms, and those with Pr, Nd or a noble gas.", "properties": {"valence offset": {"bar": "missed, with a mean error in a change of 0.92 eV, against a bar of 0.35 and 1.76 for predicting no change", "least_change_taken_as_resolved": "0.95 eV"}, "conduction offset": {"bar": "missed, with a mean error in a change of 0.70 eV, against a bar of 0.35 and 1.42 for predicting no change", "least_change_taken_as_resolved": "0.95 eV"}}}, "known_limit": "Our DFT code often warns that a k-mesh, which is shifted off Γ, lacks the crystal's symmetry. For 107 bulk crystals with that warning, the HSE06 gaps were within 0.1 eV of VASP's. Its effect on the slabs is untested.", "warnings": ["Nothing tests how far the two crystals would react in time, or whether this interface could be grown. Other faces, endings or oxygen contents can give very different values."], "caution": "Some of these results are doubtful; see the notes after them.", "substrate": {"formula": "AlP", "space_group": "F-43m", "lattice_lengths_A": [5.464, 5.464, 5.464], "face": "(100)", "cells_in_the_ending": 2, "outer_planes_before_relaxing": "Al, P₂ at 1.4 Å, Al₂ at 2.7 Å", "on_the_relaxed_bare_face": "each element's outermost atom lies at a depth of 0.0 Å for Al and 0.0 Å for P", "hse06_gap_eV": 2.27, "r2scan_rvv10_gap_without_spin_orbit_coupling_eV": 1.86, "spin_orbit_coupling_included": false, "bare_ionisation_energy_eV": 6.11, "bare_electron_affinity_eV": 3.85}, "film": {"formula": "Ca4Bi2O", "space_group": "I4/mmm", "lattice_lengths_A": [4.722, 4.722, 16.466], "face": "(001)", "cells_in_the_ending": 1, "outer_planes_before_relaxing": "Ca, Bi at 0.4 Å, Ca₂O at 2.7 Å", "on_the_relaxed_bare_face": "each element's outermost atom lies at a depth of 0.0 Å for Ca, 0.1 Å for Bi and 2.4 Å for O", "note": "The lattice lengths are the unstrained crystal's, and the bare levels the strained film's.", "hse06_gap_eV": 0.92, "r2scan_rvv10_gap_without_spin_orbit_coupling_eV": 1.15, "spin_orbit_coupling_included": true, "bare_ionisation_energy_eV": 3.78, "bare_electron_affinity_eV": 2.86}, "fit": "5 cells of Ca₄Bi₂O(001) on 8 of AlP(100), with [120] along [001], in 119.4 Å² and 217 atoms; the film is strained by +3.5% and +3.5% in the plane and −1.6% along its normal", "values": {"valence_offset_eV": 1.47, "conduction_offset_eV": 0.13, "work_of_separation_J_per_m2": 0.96, "shortest_distance_across_A": 2.69, "interface_dipole_eV": -0.85, "alignment": "between types I and II, as the two conduction edges are nearly level"}, "standard_errors": {}, "definitions": {"valence_offset_eV": "The film's valence edge less the substrate's.", "conduction_offset_eV": "The film's conduction edge less the substrate's.", "work_of_separation_J_per_m2": "The energy to part the interface into two relaxed slabs, with the film still strained.", "shortest_distance_across_A": "The shortest distance between an atom of the substrate and one of the film.", "interface_dipole_eV": "How far joining raises the film's levels against the substrate's, from where a common vacuum level puts them."}, "search": ["the learned potential PET-MAD, with D3's dispersion, relaxed 32 placings of 2 pairs of endings, and has a work of separation of 0.97 J/m² for this one", "AlP(100) is made neutral by a partly filled outer plane, and ends, before relaxing and in 2 cells of its face, in Al, P₂ at 1.4 Å, Al₂ at 2.7 Å", "Ca₄Bi₂O ends, before relaxing and in one cell of its face, in Ca, Bi at 0.4 Å, Ca₂O at 2.7 Å"], "other_endings": ["in the same DFT with AlP ending in P, Al₂ at 1.4 Å, P₂ at 2.7 Å, which ranks 0.51 J/m² behind: valence offset +1.96 eV, conduction offset +0.61 eV, dipole −1.63 eV and work of separation 0.75 J/m², with a bare ionisation energy of 7.37 eV for AlP and Bi–P nearest across (its joined cell's furthest atom, of Ca, moved 1.44 Å; less sure, for states deep in a bare slab's gap, a rearranged joined cell and the start of a reaction or of mixing)"], "bonding": "shortest distance across 2.69 Å (Bi–Al, the film's atom first); contacts within 1.17 times their covalent radii and 0.7 Å of both atoms' shortest: Bi–Al 3.3 per nm² at 2.69–2.77 Å, Ca–P 7.5 per nm² at 2.75–3.18 Å, Ca–Al 3.3 per nm² at 3.23–3.30 Å", "structure": {"cell_A": [[7.727, 7.727, 0.0], [-7.727, 7.727, 0.0], [0.0, 0.0, 53.76]], "symbols": "Al P P Al Al P P Al Al P P Al Al P P Al Al P P Al Al P P Al Al P P Al Al P P Al Al P P Al Al P P Al Al P P Al Al P P Al Al P P Al Al P P Al Al P P Al Al P P Al Al P P Al Al P P Al Al P P Al Al P P Al Al P P Al Al P P Al Al P P Al Al P P Al Al P P Al Al P P Al Al P P Al Al P P Al Ca Bi Ca Ca O Bi Ca Ca Bi Ca Ca O Bi Ca Ca Bi Ca Ca O Bi Ca Ca Bi Ca Ca O Bi Ca Ca Bi Ca Ca O Bi Ca Ca Bi Ca Ca O Bi Ca Ca Bi Ca Ca O Bi Ca Ca Bi Ca Ca O Bi Ca Ca Bi Ca Ca O Bi Ca Ca Bi Ca Ca O Bi Ca Ca Bi Ca Ca O Bi Ca Ca Bi Ca Ca O Bi Ca Ca Bi Ca Ca O Bi Ca Ca Bi Ca Ca O Bi Ca Ca Bi Ca Ca O Bi Ca", "substrate_atoms": 112, "positions_from_the_learned_potential_A": [[-5.79, 9.66, 6.6], [-1.93, 3.62, 6.57], [1.93, 4.12, 6.57], [-7.73, 7.73, 7.98], [-0.0, 3.86, 7.98], [-0.02, 5.79, 9.37], [0.02, 1.93, 9.37], [-1.93, 5.8, 10.74], [5.8, 9.66, 10.72], [-1.93, 3.86, 12.1], [1.93, 3.86, 12.1], [-3.86, 3.86, 13.46], [0.0, 3.86, 13.46], [0.0, 5.8, 14.83], [0.0, 1.93, 14.83], [1.93, 1.93, 16.19], [-1.93, 1.93, 16.19], [-1.93, 3.86, 17.56], [1.93, 3.86, 17.56], [-3.86, 3.89, 18.92], [-0.0, 3.78, 18.9], [-0.01, 5.73, 20.16], [-0.01, 1.89, 20.36], [-1.86, 5.67, 21.6], [5.74, 9.62, 21.75], [-1.93, 3.83, 23.13], [2.21, 3.91, 22.95], [0.21, 3.32, 23.81], [-1.93, 5.8, 6.6], [-5.79, 7.48, 6.57], [-1.93, 7.98, 6.57], [-3.86, 3.86, 7.98], [-3.86, 7.72, 7.98], [-3.88, 9.66, 9.37], [-3.85, 5.79, 9.37], [-5.79, 9.66, 10.74], [1.93, 13.52, 10.72], [-5.8, 7.73, 12.1], [-1.93, 7.73, 12.1], [-7.73, 7.73, 13.46], [-3.86, 7.73, 13.46], [-3.86, 9.66, 14.83], [-3.86, 5.8, 14.83], [-1.93, 5.8, 16.19], [-5.8, 5.8, 16.19], [-5.8, 7.73, 17.56], [-1.93, 7.73, 17.56], [-0.0, 15.44, 18.95], [-3.86, 7.69, 18.92], [-3.85, 9.62, 20.27], [-3.87, 5.77, 20.34], [-5.75, 9.64, 21.67], [-5.76, 5.79, 21.79], [-5.86, 7.76, 23.21], [-1.64, 7.64, 22.9], [-3.66, 8.1, 23.8], [-1.93, 13.52, 6.6], [1.93, 7.48, 6.57], [5.8, 7.98, 6.57], [-3.86, 11.59, 7.98], [3.86, 7.72, 7.98], [3.85, 9.66, 9.37], [3.88, 5.79, 9.37], [1.93, 9.66, 10.74], [1.93, 5.79, 10.72], [1.93, 7.73, 12.1], [5.8, 7.73, 12.1], [0.0, 7.73, 13.46], [3.86, 7.73, 13.46], [3.86, 9.66, 14.83], [3.86, 5.8, 14.83], [-1.93, 13.52, 16.19], [1.93, 5.8, 16.19], [1.93, 7.73, 17.56], [5.8, 7.73, 17.56], [-0.0, 7.73, 18.9], [3.86, 7.76, 18.92], [3.88, 9.71, 20.29], [3.89, 5.81, 20.25], [1.89, 9.83, 21.54], [1.9, 5.75, 21.5], [1.61, 7.78, 22.63], [5.74, 7.73, 23.25], [3.5, 7.58, 23.79], [1.94, 9.66, 6.6], [-1.93, 11.34, 6.57], [1.93, 11.84, 6.57], [0.0, 7.73, 7.98], [-0.0, 11.59, 7.98], [-0.02, 13.52, 9.37], [0.02, 9.66, 9.37], [-1.93, 13.52, 10.74], [-1.93, 9.66, 10.72], [-1.93, 11.59, 12.1], [1.93, 11.59, 12.1], [3.86, 3.86, 13.46], [-0.0, 11.59, 13.46], [-0.0, 13.52, 14.83], [0.0, 9.66, 14.83], [1.93, 9.66, 16.19], [-1.93, 9.66, 16.19], [-1.93, 11.59, 17.56], [1.93, 11.59, 17.56], [-3.86, 11.58, 18.91], [-0.01, 11.68, 18.91], [0.0, 13.56, 20.39], [-0.02, 9.72, 20.18], [5.74, 5.8, 21.73], [-1.89, 9.66, 21.58], [-2.08, 11.51, 23.09], [1.92, 11.58, 23.22], [-0.13, 12.42, 23.92], [0.63, 10.31, 47.19], [2.17, 7.22, 47.08], [-0.14, 7.99, 44.75], [2.95, 9.53, 44.75], [0.63, 10.3, 44.79], [2.18, 7.22, 42.48], [0.63, 10.31, 42.15], [2.18, 7.22, 39.26], [0.63, 10.31, 38.92], [2.95, 9.53, 36.65], [-0.14, 7.99, 36.65], [2.18, 7.22, 36.65], [0.63, 10.31, 34.38], [2.18, 7.22, 34.04], [0.63, 10.31, 31.16], [2.18, 7.22, 30.82], [-0.13, 7.98, 28.58], [2.92, 9.54, 28.52], [0.59, 10.25, 28.87], [2.35, 7.14, 26.25], [3.82, 4.08, 25.32], [5.26, 8.76, 47.19], [-0.92, 13.4, 47.08], [4.49, 6.44, 44.75], [-0.14, 0.26, 44.75], [5.26, 8.76, 44.79], [-0.91, 13.4, 42.48], [5.27, 8.76, 42.15], [-0.91, 13.4, 39.26], [5.27, 8.76, 38.92], [-0.14, 0.26, 36.65], [4.49, 6.44, 36.65], [-0.92, 13.4, 36.65], [5.27, 8.76, 34.38], [-0.92, 13.4, 34.04], [5.27, 8.76, 31.16], [-0.91, 13.4, 30.82], [4.5, 6.39, 28.59], [-0.15, 0.26, 28.65], [5.31, 8.75, 28.54], [-0.87, 13.36, 26.36], [0.24, 9.27, 24.5], [-0.92, 5.67, 47.19], [0.63, 2.58, 47.08], [-1.69, 3.35, 44.75], [1.4, 4.9, 44.75], [-0.92, 5.67, 44.79], [0.63, 2.58, 42.48], [-0.92, 5.67, 42.15], [0.63, 2.58, 39.26], [-0.91, 5.67, 38.92], [1.4, 4.9, 36.65], [-1.69, 3.35, 36.65], [0.63, 2.58, 36.65], [-0.91, 5.67, 34.38], [0.63, 2.58, 34.04], [-0.91, 5.67, 31.16], [0.63, 2.58, 30.82], [-1.68, 3.46, 28.59], [1.41, 4.93, 28.56], [-0.88, 5.72, 28.83], [0.63, 2.61, 26.37], [-5.69, 7.09, 26.13], [3.72, 4.13, 47.19], [-2.46, 8.76, 47.08], [-4.78, 9.54, 44.75], [-1.69, 11.08, 44.75], [3.72, 4.12, 44.79], [-2.46, 8.76, 42.48], [3.72, 4.13, 42.15], [-2.46, 8.76, 39.26], [3.72, 4.13, 38.92], [-1.69, 11.08, 36.65], [-4.78, 9.53, 36.65], [-2.46, 8.76, 36.65], [3.72, 4.13, 34.38], [-2.46, 8.76, 34.04], [3.72, 4.12, 31.16], [-2.46, 8.76, 30.82], [-4.78, 9.59, 28.62], [-1.67, 11.05, 28.57], [3.73, 4.12, 28.82], [-2.68, 8.79, 26.3], [-1.53, 5.73, 25.24], [-5.55, 7.22, 47.19], [-4.01, 4.13, 47.08], [1.4, 12.63, 44.75], [-3.23, 6.44, 44.75], [-5.55, 7.21, 44.79], [-4.0, 4.13, 42.48], [-5.55, 7.22, 42.15], [-4.01, 4.12, 39.26], [-5.55, 7.22, 38.92], [-3.23, 6.44, 36.65], [1.4, 12.62, 36.65], [-4.01, 4.13, 36.65], [-5.55, 7.22, 34.38], [-4.01, 4.13, 34.04], [-5.55, 7.22, 31.16], [-4.0, 4.13, 30.82], [1.39, 12.49, 28.59], [-3.24, 6.43, 28.62], [-5.59, 7.24, 28.59], [-4.03, 4.15, 26.4], [5.43, 8.88, 26.05]], "relaxed_positions_A": [[-5.79, 9.66, 6.6], [-1.93, 3.62, 6.57], [1.93, 4.12, 6.57], [-7.73, 7.73, 7.98], [-0.0, 3.86, 7.98], [-0.02, 5.79, 9.37], [0.02, 1.93, 9.37], [-1.93, 5.8, 10.74], [5.8, 9.66, 10.72], [-1.93, 3.86, 12.1], [1.93, 3.86, 12.1], [-3.86, 3.86, 13.46], [0.0, 3.86, 13.46], [0.0, 5.8, 14.83], [0.0, 1.93, 14.83], [1.93, 1.93, 16.19], [-1.93, 1.93, 16.19], [-1.93, 3.86, 17.56], [1.93, 3.86, 17.56], [-3.86, 3.89, 18.92], [-0.0, 3.77, 18.91], [-0.01, 5.73, 20.17], [-0.02, 1.89, 20.37], [-1.86, 5.67, 21.6], [5.74, 9.62, 21.76], [-1.93, 3.84, 23.14], [2.19, 3.9, 22.95], [0.2, 3.31, 23.85], [-1.93, 5.8, 6.6], [-5.79, 7.48, 6.57], [-1.93, 7.98, 6.57], [-3.86, 3.86, 7.98], [-3.86, 7.72, 7.98], [-3.88, 9.66, 9.37], [-3.85, 5.79, 9.37], [-5.79, 9.66, 10.74], [1.93, 13.52, 10.72], [-5.8, 7.73, 12.1], [-1.93, 7.73, 12.1], [-7.73, 7.73, 13.46], [-3.86, 7.73, 13.46], [-3.86, 9.66, 14.83], [-3.86, 5.8, 14.83], [-1.93, 5.8, 16.19], [-5.8, 5.8, 16.19], [-5.8, 7.73, 17.56], [-1.93, 7.73, 17.56], [-0.0, 15.44, 18.96], [-3.86, 7.69, 18.93], [-3.85, 9.63, 20.28], [-3.87, 5.77, 20.34], [-5.74, 9.62, 21.69], [-5.75, 5.78, 21.8], [-5.84, 7.75, 23.22], [-1.65, 7.64, 22.92], [-3.66, 8.1, 23.85], [-1.93, 13.52, 6.6], [1.93, 7.48, 6.57], [5.8, 7.98, 6.57], [-3.86, 11.59, 7.98], [3.86, 7.72, 7.98], [3.85, 9.66, 9.37], [3.88, 5.79, 9.37], [1.93, 9.66, 10.74], [1.93, 5.79, 10.72], [1.93, 7.73, 12.1], [5.8, 7.73, 12.1], [0.0, 7.73, 13.46], [3.86, 7.73, 13.46], [3.86, 9.66, 14.83], [3.86, 5.8, 14.83], [-1.93, 13.52, 16.19], [1.93, 5.8, 16.19], [1.93, 7.73, 17.56], [5.8, 7.73, 17.56], [-0.0, 7.73, 18.9], [3.87, 7.76, 18.93], [3.88, 9.71, 20.29], [3.9, 5.8, 20.26], [1.88, 9.82, 21.53], [1.9, 5.74, 21.5], [1.63, 7.77, 22.62], [5.72, 7.74, 23.25], [3.49, 7.55, 23.82], [1.94, 9.66, 6.6], [-1.93, 11.34, 6.57], [1.93, 11.84, 6.57], [0.0, 7.73, 7.98], [-0.0, 11.59, 7.98], [-0.02, 13.52, 9.37], [0.02, 9.66, 9.37], [-1.93, 13.52, 10.74], [-1.93, 9.66, 10.72], [-1.93, 11.59, 12.1], [1.93, 11.59, 12.1], [3.86, 3.86, 13.46], [0.0, 11.59, 13.46], [0.0, 13.52, 14.83], [0.0, 9.66, 14.83], [1.93, 9.66, 16.19], [-1.93, 9.66, 16.19], [-1.93, 11.59, 17.56], [1.93, 11.59, 17.56], [-3.85, 11.58, 18.92], [-0.01, 11.68, 18.93], [0.0, 13.56, 20.4], [-0.03, 9.71, 20.18], [5.74, 5.8, 21.76], [-1.89, 9.67, 21.6], [-2.05, 11.52, 23.11], [1.93, 11.56, 23.21], [-0.1, 12.38, 23.98], [0.63, 10.32, 47.23], [2.17, 7.23, 47.12], [-0.15, 8.0, 44.79], [2.94, 9.55, 44.79], [0.63, 10.32, 44.83], [2.17, 7.23, 42.52], [0.63, 10.32, 42.19], [2.17, 7.23, 39.3], [0.63, 10.32, 38.96], [2.95, 9.55, 36.69], [-0.15, 8.0, 36.69], [2.17, 7.23, 36.69], [0.63, 10.32, 34.42], [2.17, 7.23, 34.08], [0.63, 10.32, 31.2], [2.18, 7.23, 30.86], [-0.13, 8.0, 28.62], [2.92, 9.57, 28.55], [0.6, 10.26, 28.89], [2.34, 7.12, 26.28], [3.81, 4.06, 25.34], [5.26, 8.78, 47.23], [-0.92, 13.41, 47.12], [4.49, 6.46, 44.79], [-0.15, 0.28, 44.79], [5.26, 8.77, 44.83], [-0.92, 13.41, 42.52], [5.26, 8.77, 42.19], [-0.92, 13.41, 39.3], [5.27, 8.78, 38.96], [-0.14, 0.27, 36.69], [4.49, 6.46, 36.69], [-0.92, 13.41, 36.69], [5.26, 8.77, 34.42], [-0.92, 13.41, 34.08], [5.26, 8.77, 31.2], [-0.92, 13.41, 30.86], [4.49, 6.4, 28.62], [-0.15, 0.27, 28.69], [5.3, 8.76, 28.53], [-0.88, 13.38, 26.38], [0.24, 9.21, 24.52], [-0.92, 5.68, 47.23], [0.62, 2.59, 47.12], [-1.69, 3.37, 44.79], [1.4, 4.91, 44.79], [-0.92, 5.68, 44.83], [0.63, 2.59, 42.52], [-0.92, 5.68, 42.19], [0.63, 2.59, 39.3], [-0.92, 5.69, 38.96], [1.4, 4.91, 36.69], [-1.69, 3.37, 36.69], [0.63, 2.59, 36.69], [-0.92, 5.68, 34.42], [0.63, 2.59, 34.08], [-0.92, 5.68, 31.2], [0.63, 2.59, 30.86], [-1.69, 3.48, 28.63], [1.41, 4.94, 28.61], [-0.87, 5.74, 28.86], [0.62, 2.62, 26.41], [-5.68, 7.11, 26.19], [3.72, 4.14, 47.23], [-2.47, 8.78, 47.12], [-4.78, 9.55, 44.79], [-1.69, 11.09, 44.79], [3.72, 4.14, 44.83], [-2.46, 8.77, 42.52], [3.72, 4.14, 42.19], [-2.46, 8.77, 39.3], [3.72, 4.14, 38.96], [-1.69, 11.09, 36.69], [-4.78, 9.55, 36.69], [-2.46, 8.77, 36.69], [3.72, 4.14, 34.42], [-2.46, 8.77, 34.08], [3.72, 4.14, 31.2], [-2.46, 8.78, 30.86], [-4.78, 9.61, 28.66], [-1.67, 11.06, 28.61], [3.73, 4.13, 28.84], [-2.66, 8.81, 26.34], [-1.53, 5.71, 25.3], [-5.56, 7.23, 47.23], [-4.01, 4.14, 47.12], [1.4, 12.64, 44.79], [-3.24, 6.46, 44.79], [-5.56, 7.23, 44.83], [-4.01, 4.14, 42.52], [-5.55, 7.23, 42.19], [-4.01, 4.14, 39.3], [-5.55, 7.23, 38.96], [-3.23, 6.46, 36.69], [1.4, 12.64, 36.69], [-4.01, 4.14, 36.69], [-5.55, 7.23, 34.42], [-4.01, 4.14, 34.08], [-5.55, 7.23, 31.2], [-4.01, 4.14, 30.86], [1.39, 12.5, 28.62], [-3.24, 6.45, 28.66], [-5.59, 7.27, 28.6], [-4.01, 4.21, 26.44], [5.42, 8.91, 26.1]], "largest_force_eV_per_A": 0.035}, "notes_on_the_results": {"warnings": ["AlP's bare levels, and so the dipole, are those of its partly filled plane, and may be far from a real surface's. So may the line-up, where the crystals hardly bond.", "In the slab of Ca₄Bi₂O, the elements' potentials have shifted from the bulk's by amounts that differ by 0.26 eV, and their mean places its edges.", "The joined cell has rearranged, moving an atom of Ca in Ca₄Bi₂O by 1.9 Å, and another search could end elsewhere.", "The crystals have begun to react or mix, and the values include that. These atoms have lost at least half of their shortest bonds to their own crystal, and are bonded to the other: 3 Ca of Ca₄Bi₂O (from O to P).", "Alone, the slab of AlP has rearranged, moving an atom of Al by 1.3 Å. Its bare levels are that slab's, and the work is measured against it."]}, "run_times": ["structure search with the learned potential PET-MAD and D3 (217 atoms): 513 s on 16 vCPUs (AMD EPYC).", "r²SCAN+rVV10 potentials and edges of a bulk crystal in our DFT code, 2 runs (2 to 7 atoms): 9 to 12 s each on 16 vCPUs (AMD EPYC, Intel Xeon).", "HSE06 band edges of a bulk crystal in our DFT code, 2 runs (2 to 7 atoms): 4 to 7 s each on 16 vCPUs (AMD EPYC).", "r²SCAN+rVV10 relaxation of a slab in our DFT code, 5 runs (105 to 217 atoms): 83 to 1,636 s each on 16 vCPUs (Intel Xeon).", "r²SCAN+rVV10 single point of a slab in our DFT code, 5 runs (105 to 217 atoms): 32 to 381 s each on 16 vCPUs (Intel Xeon)."]}